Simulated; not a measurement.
{"title": "Diffusion of Mo through IrO₂, as an interstitial", "series": ["Guests in IrO₂, between the sites", "Mo in conducting borides, oxides and phosphides, between the sites"], "method": "Plane-wave PAW DFT in our DFT code, in a neutral periodic cell of the ideal crystal, of fixed size, at 0 K, with no zero-point energy or spin–orbit coupling. The learned potential PET-MAD-S 1.6 proposed starting structures, and gives none of the values. r²SCAN relaxed them with quicker settings: a 2×2×2 k-mesh, a smearing of 0.2 eV, coarser grids, larger cores for a host's late metals, and plane waves that fade out around 390 eV. r²SCAN's energies are single points at those structures, on a 5×5×5 mesh (interpolated from a coarser one) with that cutoff at 570 eV and a search for lower electronic and magnetic states, and are extrapolated from a smearing of 0.1 eV to none. PBEsol, RPBE and optB86b-vdW gave single points on the coarse mesh, with spin only where r²SCAN has moments and with those structures stretched to each one's own lattice, and take r²SCAN's correction for the mesh. HSE06 did likewise at r²SCAN's lattice, for r²SCAN's lowest form and highest saddle alone, though a hybrid on so coarse a mesh is unreliable in a conductor. As a second code, VASP repeated r²SCAN's single points on the coarse mesh, at 600 eV and with its own PAW datasets, and takes the same correction. It's left out where its run seems to have lost the guest's moment, or didn't converge.", "search": "The potential found 11 forms and tried 15 paths between them. r²SCAN then made 13 relaxations, screened the saddles that could matter by single points, and made 3 climbing-image elastic bands, from bent starts. No saddle's vibrations were calculated. The search lets the guest push out a host atom that stays near, but adds no other defect to the ideal crystal. This is diffusion through the perfect lattice, while in a real film grain boundaries are often much faster.", "definitions": "The migration barrier is the highest saddle of the lowest path found on which the guest can travel without end, over the defect's lowest form. The highest saddle over the guest's own element is the solution energy plus the barrier. The guest comes from body-centred cubic Mo. A relaxation volume is by how much the defect would swell the crystal at a fixed shape (which the bulk modulus also assumes), and directions are on the conventional cell's three axes.", "known_errors": "Interstitials' barriers in compounds haven't been checked against measurements. In tests, a final mesh 1.6 times as dense moved 9 barriers by 0.01 eV on average (0.4% of their size, and 0.03 eV at most), and 21 vacancies' formation energies by 0.03 eV on average (1.4% of their size, and 0.13 eV at most). Cells of twice the size moved 14 barriers by 0.09 eV on average (3.0% of their size, and 0.39 eV at most), and 12 vacancies' formation energies by 0.07 eV on average (2.3% of their size, and 0.29 eV at most). VASP in our DFT code's place moved 7 barriers by 0.01 eV on average (0.3% of their size, and 0.02 eV at most), and 4 vacancies' formation energies by 0.01 eV on average (0.3% of their size, and 0.02 eV at most). The search can miss a lower path or form. Of 53 routes that a test searched again, twice as hard and with other potentials, 4 ended with a saddle or a resting form over 0.1 eV lower, and 2 with one that much higher, by up to 23% of the barrier. ", "host": {"name": "IrO₂", "structure": "rutile", "space_group": "P4_2/mnm (136)", "r²SCAN lattice constants, Å": [4.488, 4.488, 3.161], "r²SCAN bulk modulus, GPa": 305, "supercell": "144 sites, at least 12.69 Å from their images", "formation energy, eV per atom": {"r²SCAN": -0.95, "PBEsol": -0.88, "RPBE": -0.61, "optB86b-vdW": -0.95, "r²SCAN in VASP": -0.96}, "r²SCAN mean Bader charges, e": {"Ir": 1.86, "O": -0.93}, "r²SCAN chemical potentials, in eV from the pure elements'": {"Ir-rich": {"Ir": 0.0, "O": -1.43}, "O-rich": {"Ir": -2.86, "O": 0.0}}}, "values": {"migration barrier, eV": {"r²SCAN": 0.43, "PBEsol": 0.53, "RPBE": 0.35, "optB86b-vdW": 0.49, "HSE06": 0.34}, "solution energy, eV": {"r²SCAN": 2.06, "PBEsol": 2.59, "RPBE": 2.5, "optB86b-vdW": 2.4, "r²SCAN in VASP": 2.05}, "highest saddle over the guest's own element, eV": {"r²SCAN": 2.49, "PBEsol": 3.12, "RPBE": 2.85, "optB86b-vdW": 2.89}, "directions": "That barrier is for travel along [0 0 1] or any equivalent.", "migration barrier in all three dimensions, eV": {"r²SCAN": 1.43, "PBEsol": 1.16, "RPBE": 1.04, "optB86b-vdW": 1.12, "r²SCAN in VASP": 1.51}, "agreement": "r²SCAN, PBEsol, RPBE and optB86b-vdW put the migration barrier from 0.35 to 0.53 eV, a spread of 42% of r²SCAN's value."}, "rates": {"about": "Each is log₁₀ of a rate in s⁻¹, as ν exp(−E/kT) with that functional's energy. ν is 2.9 THz, the frequency in a sine-shaped well of the limiting hop's r²SCAN height, length and mass. That leaves out the entropy and the number of equivalent hops, which can add two or more decades, and an error of 0.1 eV is 0.75 decades at 400 °C.", "one interstitial's passages over the highest saddle": {"100 °C": {"r²SCAN": 6.7, "PBEsol": 5.3, "RPBE": 7.7, "optB86b-vdW": 5.8}, "400 °C": {"r²SCAN": 9.2, "PBEsol": 8.5, "RPBE": 9.8, "optB86b-vdW": 8.8}, "800 °C": {"r²SCAN": 10.4, "PBEsol": 10.0, "RPBE": 10.8, "optB86b-vdW": 10.2}}}, "the lowest form, in r²SCAN": {"form": "The guest lies off the sites, 1.63 Å from the nearest.", "guest's nearest atoms' distances, Å": {"O": [2.02, 2.02, 2.15, 2.16, 2.16, 2.16], "Ir": [2.48, 2.48]}, "guest's Bader charge, e": 1.94, "guest's Bader volume, Å³": 9.8, "guest's moment, μB": 0.78, "relaxation volume, Å³": 12.9, "atoms around the guest (x y z from it, Å)": "O -1.19 -1.64 0.00; O 1.19 1.64 0.00; O 1.31 -0.75 -1.54; O 1.31 -0.75 1.54; O -1.31 0.74 -1.54; O -1.31 0.74 1.54; Ir 2.48 0.01 0.00; Ir -2.48 -0.02 0.00; Ir 0.05 2.29 -1.59; Ir 0.05 2.29 1.59; Ir -0.05 -2.29 -1.59; Ir -0.05 -2.29 1.59; O -0.84 3.11 0.00; O 0.84 -3.11 0.00"}, "the highest saddle, in r²SCAN": {"on a hop in which": "the guest moves 1.58 Å", "guest's nearest atoms' distances, Å": {"O": [1.99, 1.99, 1.99, 1.99], "Ir": [2.51, 2.51, 2.51, 2.51]}, "guest's Bader charge, e": 1.88, "guest's Bader volume, Å³": 10.5, "guest's moment, μB": 0.84, "relaxation volume, Å³": 15.8, "atoms around the guest (x y z from it, Å)": "O -0.99 1.51 0.84; O 0.99 -1.52 0.84; O 1.51 0.99 -0.84; O -1.52 -0.99 -0.84; Ir 2.38 0.03 0.82; Ir 0.03 -2.38 -0.82; Ir -2.38 -0.03 0.82; Ir -0.03 2.38 -0.82; O 0.89 -1.41 -2.39; O -0.89 1.41 -2.39; O 1.41 0.89 2.39; O -1.41 -0.89 2.39; Ir 2.30 0.00 -2.41; Ir -2.30 0.00 -2.41; Ir 0.00 -2.30 2.41; Ir 0.00 2.30 2.41; O 3.16 -0.84 -0.81; O -3.16 0.84 -0.81; O -0.84 -3.17 0.81; O 0.84 3.17 0.81"}, "path": {"about": "Energies here are r²SCAN's with the quicker settings, over form A, which is the lowest with the final ones. These hops can be repeated without end, and each round advances the guest by 1.58 Å along [0 0 1] on average.", "forms": {"A": {"energy, eV": 0.0, "form": "The guest lies off the sites, 1.63 Å from the nearest."}}, "hops": [{"from": "A", "to": "A", "in which": "the guest moves 1.58 Å", "top, eV": 0.43}]}, "run_times": ["r²SCAN relaxation of the perfect supercell, in our DFT code (144 atoms): 59 s on 16 vCPUs (AMD EPYC).", "r²SCAN single points at the full cutoff, on the fine mesh with a search for lower electronic states, and on the coarse mesh, in our DFT code, 4 runs (144 to 145 atoms): 539 to 1,462 s each on 32 vCPUs (AMD EPYC).", "single points in PBEsol, RPBE, optB86b-vdW, in our DFT code (144 atoms): 159 s on 8 vCPUs (AMD EPYC).", "relaxations of a reference crystal or molecule in each functional, in our DFT code, 8 runs (1 to 6 atoms): 8 to 46 s each on 8 vCPUs (AMD EPYC, Intel Xeon).", "a search for forms and paths with the learned potential PET-MAD-S 1.6, which only proposes structures (145 atoms): 642 s on 8 vCPUs (AMD EPYC).", "a stretch of the search for the lowest path, which is many r²SCAN relaxations and elastic bands, in our DFT code, 4 runs (145 atoms): 2 to 5,046 s each on 16 vCPUs (AMD EPYC).", "single points in PBEsol, RPBE, optB86b-vdW, in our DFT code (145 atoms): 4,614 s on 16 vCPUs (Intel Xeon).", "single points in HSE06, in our DFT code (145 atoms): 595 s on one H100."]}